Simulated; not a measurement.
{"series": "Ordered monolayers: R–COOH → RCOO* + ½ H₂; bare Ta(110); 3.26 molecules per nm²", "what_changes": "the tail", "about": "These values are gathered from the members' own records, and the series may have further members that aren't given here. A pair of members is compared in the methods that have both. The methods disagree on it if two put it in opposite orders, each by more than any stated margin, and it's otherwise too close to tell if one is within that margin. Signs are counted likewise. A percentage is null where the mean size is within the margin. Agreement between methods doesn't show that they're right.", "quantities": [{"quantity": "the energy of the equation, per molecule, in eV", "methods_and_checks": ["Plane-wave PAW DFT in VASP 6.6.1, at 0 K with no vibrations. rev-vdW-DF2 relaxed the structures, and r²SCAN+rVV10, optB88-vdW and BEEF-vdW are single points on those. These calculations missed our marks against measured monolayers, as their changes of work function are off by 69 to 87%, mostly too negative, and their energies are unchecked. A second, harder search of 55 random layers found a packing over 0.1 eV lower for 3 of them, by up to 0.3 eV (16%). It moved their changes of work function, which depend strongly on the packing, by about 0.14 eV (12%) on average, and by up to 1.6 eV."], "members": [{"member": "R = 1H,1H,2H,2H-perfluorohexyl", "note": "A carboxylate has bent over, and binds through its carbon too, with two single C–O bonds. Its dipole is unlike the upright form's.", "rev-vdW-DF2": -4.09, "r²SCAN+rVV10": -4.58, "optB88-vdW": -4.39, "BEEF-vdW": -3.69}, {"member": "R = pentafluorophenyl", "note": "A carboxylate has bent over, and binds through its carbon too, with two single C–O bonds. Its dipole is unlike the upright form's.", "rev-vdW-DF2": -4.06, "r²SCAN+rVV10": -4.53, "optB88-vdW": -4.29, "BEEF-vdW": -3.57}, {"member": "R = 12,12,12-trifluorododecyl", "note": "A carboxylate has bent over, and binds through its carbon too, with two single C–O bonds. Its dipole is unlike the upright form's.", "rev-vdW-DF2": -4.71, "r²SCAN+rVV10": -5.13, "optB88-vdW": -5.16, "BEEF-vdW": -4.11}], "agreement": {"margin": 0.1, "all methods": {"on_each_member's_sign": {"agree": 3, "disagree": 0}, "on_each_pair's_order": {"agree": 2, "disagree": 0, "too_close_to_tell": 1}}, "r²SCAN+rVV10 against rev-vdW-DF2": {"on_each_member's_sign": {"agree": 3, "disagree": 0}, "on_each_pair's_order": {"agree": 2, "disagree": 0, "too_close_to_tell": 1}, "mean_difference": -0.46, "mean_absolute_difference_as_percent_of_the_mean_size": 10.7, "mean_absolute_difference_in_changes_between_members_as_percent_of_their_mean_size": 10.8}, "optB88-vdW against rev-vdW-DF2": {"on_each_member's_sign": {"agree": 3, "disagree": 0}, "on_each_pair's_order": {"agree": 2, "disagree": 0, "too_close_to_tell": 1}, "mean_difference": -0.327, "mean_absolute_difference_as_percent_of_the_mean_size": 7.6, "mean_absolute_difference_in_changes_between_members_as_percent_of_their_mean_size": 33.8}, "BEEF-vdW against rev-vdW-DF2": {"on_each_member's_sign": {"agree": 3, "disagree": 0}, "on_each_pair's_order": {"agree": 2, "disagree": 0, "too_close_to_tell": 1}, "mean_difference": 0.497, "mean_absolute_difference_as_percent_of_the_mean_size": 11.6, "mean_absolute_difference_in_changes_between_members_as_percent_of_their_mean_size": 30.8}}}, {"quantity": "the change of work function, in eV", "methods_and_checks": ["Plane-wave PAW DFT in VASP 6.6.1, at 0 K with no vibrations. rev-vdW-DF2 relaxed the structures, and r²SCAN+rVV10, optB88-vdW and BEEF-vdW are single points on those. These calculations missed our marks against measured monolayers, as their changes of work function are off by 69 to 87%, mostly too negative, and their energies are unchecked. A second, harder search of 55 random layers found a packing over 0.1 eV lower for 3 of them, by up to 0.3 eV (16%). It moved their changes of work function, which depend strongly on the packing, by about 0.14 eV (12%) on average, and by up to 1.6 eV."], "members": [{"member": "R = 1H,1H,2H,2H-perfluorohexyl", "note": "A carboxylate has bent over, and binds through its carbon too, with two single C–O bonds. Its dipole is unlike the upright form's.", "rev-vdW-DF2": 0.38, "r²SCAN+rVV10": 0.23, "optB88-vdW": 0.44, "BEEF-vdW": 0.47}, {"member": "R = pentafluorophenyl", "note": "A carboxylate has bent over, and binds through its carbon too, with two single C–O bonds. Its dipole is unlike the upright form's.", "rev-vdW-DF2": 0.01, "r²SCAN+rVV10": -0.16, "optB88-vdW": 0.09, "BEEF-vdW": 0.13}, {"member": "R = 12,12,12-trifluorododecyl", "note": "A carboxylate has bent over, and binds through its carbon too, with two single C–O bonds. Its dipole is unlike the upright form's.", "rev-vdW-DF2": -0.67, "r²SCAN+rVV10": -0.84, "optB88-vdW": -0.63, "BEEF-vdW": -0.58}], "agreement": {"margin": 0.3, "all methods": {"on_each_member's_sign": {"agree": 1, "disagree": 0, "too_close_to_tell": 2}, "on_each_pair's_order": {"agree": 3, "disagree": 0}}, "r²SCAN+rVV10 against rev-vdW-DF2": {"on_each_member's_sign": {"agree": 1, "disagree": 0, "too_close_to_tell": 2}, "on_each_pair's_order": {"agree": 3, "disagree": 0}, "mean_difference": -0.163, "mean_absolute_difference_as_percent_of_the_mean_size": 46.2, "mean_absolute_difference_in_changes_between_members_as_percent_of_their_mean_size": 1.9}, "optB88-vdW against rev-vdW-DF2": {"on_each_member's_sign": {"agree": 2, "disagree": 0, "too_close_to_tell": 1}, "on_each_pair's_order": {"agree": 3, "disagree": 0}, "mean_difference": 0.06, "mean_absolute_difference_as_percent_of_the_mean_size": 17.0, "mean_absolute_difference_in_changes_between_members_as_percent_of_their_mean_size": 3.8}, "BEEF-vdW against rev-vdW-DF2": {"on_each_member's_sign": {"agree": 2, "disagree": 0, "too_close_to_tell": 1}, "on_each_pair's_order": {"agree": 3, "disagree": 0}, "mean_difference": 0.1, "mean_absolute_difference_as_percent_of_the_mean_size": 28.3, "mean_absolute_difference_in_changes_between_members_as_percent_of_their_mean_size": 2.9}}}]}